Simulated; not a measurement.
{"title": "B dissolved in Pd₂Si, between its sites and at its vacancies", "series": ["B in silicides, at vacancies", "B in silicides, between the sites", "Light impurities in Pd₂Si, at Pd vacancies", "Light impurities in Pd₂Si, at Si vacancies", "Light impurities in Pd₂Si, between the sites"], "method": "Plane-wave PAW DFT in VASP 6.6.1, in a neutral periodic cell of the ideal crystal, of fixed size, with no spin–orbit coupling. The supercells have no spin, though PBEsol tested the guest's main structures for a moment. The learned potentials PET-OMat-S 1.0 and PET-MAD-S 1.6 proposed structures and shaped the optimiser's steps, and give none of the values. r²SCAN relaxed them with quicker settings: a coarse 2×2×2 k-mesh, a smearing of 0.2 eV, a cutoff of 400 eV, and softer PAW datasets, some with fewer semicore shells. Those also gave the guest's force constants, by central differences with the host held still. Its final energies are single points at 500 eV, with the recommended or harder datasets, on a 5×5×4 mesh in the coarse mesh's density (Harris's energy), extrapolated from a smearing of 0.1 eV to none. For those each structure was given any symmetry that it had within 0.1 Å, and stretched to those datasets' lattice, which was relaxed at 800 eV. r²SCAN+rVV10, PBEsol and RPBE gave single points at those structures on the coarse mesh, stretched to each one's own lattice (for r²SCAN+rVV10 only to first order, by the pressure), and take r²SCAN's correction for the mesh and its force constants. Each relaxed its own gases and elements.", "search": "Each potential relaxed the guest from starts all over the crystal and within 2.8 Å of each vacancy, and shook the lowest forms. Forms with a neighbour of another element in the vacancy, and the guest at that neighbour's site, were also sought. r²SCAN screened the unlike low ones by single points, and relaxed the likeliest. A lower form can be missed, and the guest meets no other defect or guest. Twenty random cases were searched again, harder and from another seed but with the same potentials. They gave no lower interstitial, and one trap that was 0.04 eV lower. ", "definitions": "A solution energy is that of putting one guest atom in the crystal, in the lowest form found, and is positive where that costs energy. It's static unless it has the zero-point energies, of the guest and the gas alone. At a vacancy the guest may take the empty site or lie beside it, and the removed atom joins its own pure element (face-centred cubic Pd; diamond-cubic Si), so those energies are lower in a crystal that is poor in that element, and the sites are not for one equilibrium. A binding energy is that gained when an interstitial guest meets a vacancy that is already there. A solubility is the guests per host atom in equilibrium with 1 bar of each named gas, for an ideal gas and guests that don't meet. Above about −2 it only says how far the guest's activity must fall for the solution to be dilute, and any compound that the guest forms with the host would cap it. Values at a temperature count the guest's own harmonic vibrations and its equivalent places, but not the host's vibrations, expansion, melting or changes of phase, which can be worth a decade or two. A relaxation volume is the defect's swelling of the crystal at a fixed shape: the rise in the cell's pressure times its volume, over the bulk modulus for an even scaling of the perfect crystal. A free crystal's can differ much where the crystal is anisotropic or its atoms shift under pressure, and a small one even in sign. The strain energy is roughly what the even swelling would release, and hasn't been taken off.", "known_errors": "We found no sound measurement for this sort of guest and host, so these values are unchecked. In tests, a still finer mesh moved solution and binding energies by up to 0.07 eV (6%) in eight cases, harder datasets at 600 eV by up to 0.04 eV (1%) in six, and a self-consistent density moved five solution energies by up to 0.03 eV (1%). Seventeen metals' vacancies were within 3% of a second program's. The fine mesh's own correction can be 0.6 eV (20 to 60%), so the other methods, which borrow it, aren't wholly independent. The cell's size wasn't tested. Relaxation volumes come from the coarse mesh, and were up to 12% off for five interstitials, and probably about 20% for copper's vacancy, though one doubtful test gave 50%.", "host": {"name": "Pd₂Si", "structure": "Fe₂P type", "space_group": "P-62m (189)", "r²SCAN lattice constants, Å": [6.475, 6.475, 3.509], "r²SCAN bulk modulus, under a uniform stretch with no relaxation, GPa": 197, "supercell": "108 sites, about 11 Å or more from their images", "formation energy, eV per atom": {"r²SCAN": -0.69, "r²SCAN+rVV10": -0.7, "PBEsol": -0.76, "RPBE": -0.66}, "r²SCAN mean Bader charges, e": {"Pd": -0.39, "Si": 0.77}}, "forms": {"as an interstitial": {"solution energy, eV": {"from α-rhombohedral B": {"static": {"r²SCAN": 1.0, "r²SCAN+rVV10": 1.0, "PBEsol": 0.99, "RPBE": 0.97}}, "from B₂H₆, leaving H₂": {"static": {"r²SCAN": 1.13, "r²SCAN+rVV10": 1.03, "PBEsol": 1.05, "RPBE": 1.11}, "with zero-point energies": {"r²SCAN": 0.77, "r²SCAN+rVV10": 0.68, "PBEsol": 0.7, "RPBE": 0.76}}}, "agreement": "r²SCAN, r²SCAN+rVV10, PBEsol and RPBE put the static solution energy from α-rhombohedral B from 0.97 to 1.00 eV, a spread of 3% of r²SCAN's value.", "log₁₀ of the solubility in this form": {"under B₂H₆ and H₂": {"100 °C": {"r²SCAN": -7.6, "r²SCAN+rVV10": -6.3, "PBEsol": -6.5, "RPBE": -7.4}, "400 °C": {"r²SCAN": -1.9, "r²SCAN+rVV10": -1.1, "PBEsol": -1.2, "RPBE": -1.8}, "800 °C": {"r²SCAN": 1.0, "r²SCAN+rVV10": 1.4, "PBEsol": 1.4, "RPBE": 1.0}}}, "r²SCAN's lowest form": {"form": "The guest lies 1.75 Å from the nearest site, which is one of Si.", "guest's nearest atoms' distances, Å": {"Si": [2.1, 2.1], "Pd": [2.15, 2.15, 2.15]}, "guest's Bader charge, e": -0.55, "guest's Bader volume, Å³": 9.3, "quanta of the guest's vibrations, meV": [51, 51, 66], "relaxation volume, Å³": 6.9, "strain energy of the fixed cell, eV": 0.02, "atoms around the guest (x y z from it, Å)": "Si 0.00 0.00 2.10; Si 0.00 0.00 -2.10; Pd -0.70 -2.03 0.00; Pd -1.41 1.62 0.00; Pd 2.11 0.41 0.00; Pd -2.35 -0.40 1.73; Pd 1.52 -1.83 1.73; Pd 0.83 2.23 1.73; Pd -2.35 -0.40 -1.73; Pd 1.52 -1.83 -1.73; Pd 0.83 2.23 -1.73"}, "other low forms": [{"static energy over that form, eV": {"r²SCAN": 0.11, "r²SCAN+rVV10": 0.1, "PBEsol": 0.07, "RPBE": 0.1}, "in r²SCAN": {"form": "The guest lies 1.06 Å from the nearest site, which is one of Si. Site with no atom of its own within 0.7 Å: Si (1.1 Å from the guest). An atom of Si (2.4 Å from the guest) lies off the sites, or shares one.", "guest's nearest atoms' distances, Å": {"Pd": [2.17, 2.17, 2.17, 2.43, 2.43, 2.43], "Si": [2.35, 2.53]}, "guest's Bader charge, e": 0.04, "guest's Bader volume, Å³": 7.9, "quanta of the guest's vibrations, meV": [33, 50, 50], "relaxation volume, Å³": 7.5, "strain energy of the fixed cell, eV": 0.02, "atoms around the guest (x y z from it, Å)": "Pd -0.70 1.92 0.74; Pd -1.31 -1.57 0.74; Pd 2.01 -0.35 0.74; Si 0.00 0.00 -2.35; Pd -2.15 0.37 -1.07; Pd 1.39 1.68 -1.07; Pd 0.75 -2.04 -1.07; Si 0.00 0.00 2.53; Pd -2.37 0.39 2.47; Pd 1.52 1.86 2.47; Pd 0.85 -2.24 2.47"}}]}, "at the Pd vacancy": {"site": "Pd has 2 kinds of site, and its lowest vacancy found is on the Wyckoff site 3g with or without the guest.", "lone vacancy's formation energy, eV": {"r²SCAN": 1.56, "r²SCAN+rVV10": 1.7, "PBEsol": 1.72, "RPBE": 1.45}, "solution energy, with the making of the vacancy, eV": {"from α-rhombohedral B": {"static": {"r²SCAN": 2.62, "r²SCAN+rVV10": 2.74, "PBEsol": 2.77, "RPBE": 2.48}}, "from B₂H₆, leaving H₂": {"static": {"r²SCAN": 2.74, "r²SCAN+rVV10": 2.77, "PBEsol": 2.82, "RPBE": 2.62}, "with zero-point energies": {"r²SCAN": 2.38, "r²SCAN+rVV10": 2.42, "PBEsol": 2.47, "RPBE": 2.27}}}, "binding energy, eV": {"static": {"r²SCAN": -0.05, "r²SCAN+rVV10": -0.04, "PBEsol": -0.06, "RPBE": -0.06}, "with zero-point energies": {"r²SCAN": -0.05, "r²SCAN+rVV10": -0.04, "PBEsol": -0.06, "RPBE": -0.06}}, "agreement": "r²SCAN, r²SCAN+rVV10, PBEsol and RPBE put the static binding energy from -0.06 to -0.04 eV, a spread of 40% of r²SCAN's value.", "note": "The guest is hardly bound, or repelled, at the places tried near that vacancy, and one further off may bind it more.", "in r²SCAN": {"form": "The guest lies 1.72 Å from the nearest site, which is one of Pd. Site with no atom of its own within 0.7 Å: Pd (1.9 Å from the guest).", "guest's nearest atoms' distances, Å": {"Si": [2.09, 2.09], "Pd": [2.13, 2.23, 2.37, 2.37]}, "guest's Bader charge, e": -0.56, "guest's Bader volume, Å³": 10.8, "quanta of the guest's vibrations, meV": [42, 51, 70], "relaxation volume, Å³": 3.0, "strain energy of the fixed cell, eV": 0.0, "atoms around the guest (x y z from it, Å)": "Si -0.43 0.37 2.01; Si -0.43 0.37 -2.01; Pd 1.94 0.89 0.00; Pd -1.44 1.69 0.00; Pd 1.06 -1.44 1.55; Pd 1.06 -1.44 -1.55; Pd 0.53 2.58 1.78; Pd 0.53 2.58 -1.78; Pd -2.79 -0.07 1.72; Pd -2.79 -0.07 -1.72; Si 2.95 -1.57 0.00"}}, "at the Si vacancy": {"site": "Si has 2 kinds of site, and its lowest vacancy found is on the Wyckoff site 2c alone, and on the site 1b with the guest, so the binding energy includes that move.", "lone vacancy's formation energy, eV": {"r²SCAN": 2.32, "r²SCAN+rVV10": 2.52, "PBEsol": 2.95, "RPBE": 2.1}, "solution energy, with the making of the vacancy, eV": {"from α-rhombohedral B": {"static": {"r²SCAN": 1.78, "r²SCAN+rVV10": 1.77, "PBEsol": 1.78, "RPBE": 1.74}}, "from B₂H₆, leaving H₂": {"static": {"r²SCAN": 1.91, "r²SCAN+rVV10": 1.81, "PBEsol": 1.84, "RPBE": 1.88}, "with zero-point energies": {"r²SCAN": 1.52, "r²SCAN+rVV10": 1.42, "PBEsol": 1.46, "RPBE": 1.51}}}, "binding energy, eV": {"static": {"r²SCAN": 1.54, "r²SCAN+rVV10": 1.74, "PBEsol": 2.16, "RPBE": 1.33}, "with zero-point energies": {"r²SCAN": 1.57, "r²SCAN+rVV10": 1.77, "PBEsol": 2.19, "RPBE": 1.36}}, "agreement": "r²SCAN, r²SCAN+rVV10, PBEsol and RPBE put the static binding energy from 1.33 to 2.16 eV, a spread of 54% of r²SCAN's value.", "log₁₀ of the vacancies per host atom that would trap half of the guests": {"100 °C": {"r²SCAN": -21.7, "r²SCAN+rVV10": -24.4, "PBEsol": -30.0, "RPBE": -18.9}, "400 °C": {"r²SCAN": -12.2, "r²SCAN+rVV10": -13.7, "PBEsol": -16.7, "RPBE": -10.6}, "800 °C": {"r²SCAN": -7.8, "r²SCAN+rVV10": -8.7, "PBEsol": -10.6, "RPBE": -6.8}}, "in r²SCAN": {"form": "The guest is on a site of Si, 0.0 Å from its centre.", "guest's nearest atoms' distances, Å": {"Pd": [2.31, 2.31, 2.31, 2.31, 2.31, 2.31, 2.6, 2.6, 2.6]}, "guest's Bader charge, e": 0.04, "guest's Bader volume, Å³": 7.9, "quanta of the guest's vibrations, meV": [31, 31, 50], "relaxation volume, Å³": -7.4, "strain energy of the fixed cell, eV": 0.02, "atoms around the guest (x y z from it, Å)": "Pd -1.65 0.00 1.62; Pd 0.83 -1.43 1.62; Pd 0.83 1.43 1.62; Pd -1.65 0.00 -1.62; Pd 0.83 -1.43 -1.62; Pd 0.83 1.43 -1.62; Pd -1.30 -2.25 0.00; Pd -1.30 2.25 0.00; Pd 2.60 0.00 0.00; Si 0.00 0.00 -3.45; Si 0.00 0.00 3.45"}}}, "run_times": ["a perfect crystal, relaxed in r²SCAN in VASP, 5 runs (1 to 12 atoms): 72 to 520 s each on 32 vCPUs (AMD EPYC, Intel Xeon).", "a perfect crystal, relaxed in PBEsol in VASP, 4 runs (1 to 12 atoms): 35 to 534 s each on 32 vCPUs (AMD EPYC, Intel Xeon).", "a perfect crystal, relaxed in RPBE in VASP, 4 runs (1 to 12 atoms): 33 to 388 s each on 32 vCPUs (AMD EPYC, Intel Xeon).", "a perfect crystal, relaxed in r²SCAN+rVV10 in VASP, 4 runs (1 to 12 atoms): 38 to 1,070 s each on 32 vCPUs (AMD EPYC, Intel Xeon).", "a reference gas, relaxed in r²SCAN in VASP, with its vibrations, 2 runs (2 to 8 atoms): 197 to 926 s each on 16 vCPUs (AMD EPYC).", "a reference gas, relaxed in PBEsol in VASP, with its vibrations, 2 runs (2 to 8 atoms): 195 to 347 s each on 16 vCPUs (AMD EPYC).", "a reference gas, relaxed in RPBE in VASP, with its vibrations, 2 runs (2 to 8 atoms): 90 to 338 s each on 16 vCPUs (AMD EPYC).", "a reference gas, relaxed in r²SCAN+rVV10 in VASP, with its vibrations, 2 runs (2 to 8 atoms): 550 to 2,376 s each on 16 vCPUs (AMD EPYC).", "single points in r²SCAN and r²SCAN+rVV10 in VASP, with Bader charges by critic2, and r²SCAN's levels on the fine mesh, 9 runs (107 to 109 atoms): 1,123 to 6,530 s each on 32 vCPUs (AMD EPYC, Intel Xeon).", "a PBEsol single point in VASP, on the coarse mesh, 9 runs (107 to 109 atoms): 384 to 723 s each on 16 vCPUs (AMD EPYC, Intel Xeon).", "a RPBE single point in VASP, on the coarse mesh, 9 runs (107 to 109 atoms): 411 to 646 s each on 16 vCPUs (AMD EPYC, Intel Xeon).", "a search for forms and paths with the learned potential PET-OMat-S 1.0, which only proposes structures (109 atoms): 1,653 s on 8 vCPUs (AMD EPYC).", "a search for forms and paths with the learned potential PET-MAD-S 1.6, which only proposes structures (109 atoms): 3,911 s on 8 vCPUs (Intel Xeon).", "the choice of the next runs, with any further paths from the learned potential PET-OMat-S 1.0, 5 runs: 2 to 61 s each on 4 vCPUs (AMD EPYC).", "a r²SCAN single point in VASP, to screen a proposed structure, 44 runs (107 to 109 atoms): 402 to 1,126 s each on 16 vCPUs (AMD EPYC, Intel Xeon).", "a r²SCAN relaxation in VASP, with the guest's force constants, 10 runs (108 to 109 atoms): 1,487 to 7,389 s each on 32 vCPUs (AMD EPYC, Intel Xeon).", "a r²SCAN search for a saddle in VASP, with the guest's force constants and a descent to its ends, 2 runs (109 atoms): 6,174 to 6,298 s each on 32 vCPUs (Intel Xeon).", "PBEsol single points in VASP, with and without spin, 4 runs (108 to 109 atoms): 1,086 to 1,718 s each on 16 vCPUs (AMD EPYC, Intel Xeon).", "a search for single sites' forms with the learned potential PET-MAD-S 1.6, which only proposes structures, 2 runs (107 atoms): 1,439 to 1,622 s each on 4 vCPUs (AMD EPYC).", "a search for single sites' forms with the learned potential PET-OMat-S 1.0, which only proposes structures, 2 runs (107 atoms): 1,088 to 1,209 s each on 4 vCPUs (AMD EPYC).", "a r²SCAN relaxation in VASP, 4 runs (107 atoms): 832 to 959 s each on 32 vCPUs (AMD EPYC, Intel Xeon).", "a search for the guest's forms at a vacancy with the learned potential PET-OMat-S 1.0, which only proposes structures, 4 runs (108 atoms): 233 to 608 s each on 8 vCPUs (AMD EPYC, Intel Xeon).", "a search for the guest's forms at a vacancy with the learned potential PET-MAD-S 1.6, which only proposes structures, 2 runs (108 atoms): 265 to 381 s each on 8 vCPUs (AMD EPYC, Intel Xeon)."]}